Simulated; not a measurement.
{"series": "On CuI(110), one Cu atom takes 1 of a neutral base", "what_changes": "the ligand", "about": "These values are gathered from the members' own records, and the series may have further members that aren't given here. A pair of members is compared in the methods that have both. The methods disagree on it if two put it in opposite orders, each by more than any stated margin, and it's otherwise too close to tell if one is within that margin. Signs are counted likewise. A percentage is null where the mean size is within the margin. Agreement between methods doesn't show that they're right.", "quantities": [{"quantity": "the energy to take up the last ligand, in eV", "methods_and_checks": ["A model of a step in thermal atomic layer etching. Materials and reagents are varied systematically, so this pair needn't be a known or workable etch. Each value is the energy of its equation's right side less the left, so a large positive one is a very unfavourable step. What isn't in square brackets is a gas. Each gas is the one written molecule, though some would condense or form dimers, as those of Al and Ga do strongly. Plane-wave PAW DFT, with no zero-point terms. Learned potentials proposed the structures, r²SCAN+rVV10 converged them, and any other method is a single point on those. RPBE has no dispersion term, so can put a state that dispersion binds, as it does a large adsorbed molecule, far too high. This sort of step hasn't been checked against measurements on surfaces. With two or more ligands on the atom, one search alone can miss a far lower form. "], "members": [{"member": "CO", "note": "[surface] + CO → [Cu with 1 CO]. Its own record lists a doubt.", "r²SCAN+rVV10": -0.98, "HSE06-D3(BJ)": -0.72, "rev-vdW-DF2": -0.87, "RPBE": -0.58, "ωB97M-V": -0.55}, {"member": "PMe₃", "note": "[surface] + PMe₃ → [Cu with 1 PMe₃]. PMe₃ is trimethylphosphine. Its own record lists a doubt.", "r²SCAN+rVV10": -1.42, "HSE06-D3(BJ)": -1.39, "rev-vdW-DF2": -1.24, "RPBE": -0.49, "ωB97M-V": -1.22}, {"member": "TMEDA", "note": "[surface] + TMEDA → [Cu with 1 TMEDA]. With 1 TMEDA, the Cu atom has moved 4.9 Å from its site, and is already partly removed. TMEDA is tetramethylethylenediamine. Its own record lists a doubt.", "r²SCAN+rVV10": -1.35, "HSE06-D3(BJ)": -1.06, "rev-vdW-DF2": -1.14, "RPBE": 0.05, "ωB97M-V": -1.16}, {"member": "py", "note": "[surface] + pyridine → [Cu with 1 py]. py is pyridine. Its own record lists a doubt.", "r²SCAN+rVV10": -1.07, "HSE06-D3(BJ)": -1.01, "rev-vdW-DF2": -0.94, "RPBE": -0.19, "ωB97M-V": -0.93}], "agreement": {"margin": 0.03, "all methods but RPBE": {"on_each_member's_sign": {"agree": 4, "disagree": 0}, "on_each_pair's_order": {"agree": 6, "disagree": 0}}, "all methods": {"on_each_member's_sign": {"agree": 3, "disagree": 1}, "on_each_pair's_order": {"agree": 2, "disagree": 4}}, "HSE06-D3(BJ) against r²SCAN+rVV10": {"on_each_member's_sign": {"agree": 4, "disagree": 0}, "on_each_pair's_order": {"agree": 6, "disagree": 0}, "mean_difference": 0.16, "mean_absolute_difference_as_percent_of_the_mean_size": 13.3, "mean_absolute_difference_in_changes_between_members_as_percent_of_their_mean_size": 61.2}, "rev-vdW-DF2 against r²SCAN+rVV10": {"on_each_member's_sign": {"agree": 4, "disagree": 0}, "on_each_pair's_order": {"agree": 6, "disagree": 0}, "mean_difference": 0.158, "mean_absolute_difference_as_percent_of_the_mean_size": 13.1, "mean_absolute_difference_in_changes_between_members_as_percent_of_their_mean_size": 21.9}, "ωB97M-V against r²SCAN+rVV10": {"on_each_member's_sign": {"agree": 4, "disagree": 0}, "on_each_pair's_order": {"agree": 6, "disagree": 0}, "mean_difference": 0.24, "mean_absolute_difference_as_percent_of_the_mean_size": 19.9, "mean_absolute_difference_in_changes_between_members_as_percent_of_their_mean_size": 55.0}, "RPBE against r²SCAN+rVV10": {"on_each_member's_sign": {"agree": 3, "disagree": 1}, "on_each_pair's_order": {"agree": 2, "disagree": 4}, "mean_difference": 0.903, "mean_absolute_difference_as_percent_of_the_mean_size": 74.9, "mean_absolute_difference_in_changes_between_members_as_percent_of_their_mean_size": 190.6}}}, {"quantity": "the energy for the atom to leave with its ligands, in eV", "methods_and_checks": ["A model of a step in thermal atomic layer etching. Materials and reagents are varied systematically, so this pair needn't be a known or workable etch. Each value is the energy of its equation's right side less the left, so a large positive one is a very unfavourable step. What isn't in square brackets is a gas. Each gas is the one written molecule, though some would condense or form dimers, as those of Al and Ga do strongly. Plane-wave PAW DFT, with no zero-point terms. Learned potentials proposed the structures, r²SCAN+rVV10 converged them, and any other method is a single point on those. RPBE has no dispersion term, so can put a state that dispersion binds, as it does a large adsorbed molecule, far too high. This sort of step hasn't been checked against measurements on surfaces. With two or more ligands on the atom, one search alone can miss a far lower form. "], "members": [{"member": "CO", "note": "[Cu with 1 CO] → [vacancy] + CuI(CO). In r²SCAN+rVV10 the vacancy can heal by 1.1 eV. Its own record lists a doubt.", "r²SCAN+rVV10": 2.59, "HSE06-D3(BJ)": 3.5, "rev-vdW-DF2": 2.13, "RPBE": 0.63, "ωB97M-V": 3.07}, {"member": "PMe₃", "note": "[Cu with 1 PMe₃] → [vacancy] + CuI(PMe₃). In r²SCAN+rVV10 the vacancy can heal by 1.1 eV. Its own record lists a doubt.", "r²SCAN+rVV10": 2.66, "HSE06-D3(BJ)": 3.62, "rev-vdW-DF2": 2.21, "RPBE": 0.31, "ωB97M-V": 3.08}, {"member": "TMEDA", "note": "[Cu with 1 TMEDA] → [vacancy] + CuI(TMEDA). With 1 TMEDA, the Cu atom has moved 4.9 Å from its site, and is already partly removed. In r²SCAN+rVV10 the vacancy can heal by 1.1 eV. Its own record lists a doubt.", "r²SCAN+rVV10": 2.76, "HSE06-D3(BJ)": 3.46, "rev-vdW-DF2": 2.32, "RPBE": 0.29, "ωB97M-V": 3.05}, {"member": "py", "note": "[Cu with 1 py] → [vacancy] + CuI(py). In r²SCAN+rVV10 the vacancy can heal by 1.1 eV. Its own record lists a doubt.", "r²SCAN+rVV10": 2.67, "HSE06-D3(BJ)": 3.59, "rev-vdW-DF2": 2.18, "RPBE": 0.34, "ωB97M-V": 3.08}], "agreement": {"margin": 0.03, "all methods but RPBE": {"on_each_member's_sign": {"agree": 4, "disagree": 0}, "on_each_pair's_order": {"agree": 0, "disagree": 3, "too_close_to_tell": 3}}, "all methods": {"on_each_member's_sign": {"agree": 4, "disagree": 0}, "on_each_pair's_order": {"agree": 0, "disagree": 5, "too_close_to_tell": 1}}, "HSE06-D3(BJ) against r²SCAN+rVV10": {"on_each_member's_sign": {"agree": 4, "disagree": 0}, "on_each_pair's_order": {"agree": 2, "disagree": 3, "too_close_to_tell": 1}, "mean_difference": 0.873, "mean_absolute_difference_as_percent_of_the_mean_size": 32.7, "mean_absolute_difference_in_changes_between_members_as_percent_of_their_mean_size": 151.9}, "rev-vdW-DF2 against r²SCAN+rVV10": {"on_each_member's_sign": {"agree": 4, "disagree": 0}, "on_each_pair's_order": {"agree": 5, "disagree": 0, "too_close_to_tell": 1}, "mean_difference": -0.46, "mean_absolute_difference_as_percent_of_the_mean_size": 17.2, "mean_absolute_difference_in_changes_between_members_as_percent_of_their_mean_size": 30.8}, "ωB97M-V against r²SCAN+rVV10": {"on_each_member's_sign": {"agree": 4, "disagree": 0}, "on_each_pair's_order": {"agree": 0, "disagree": 0, "too_close_to_tell": 6}, "mean_difference": 0.4, "mean_absolute_difference_as_percent_of_the_mean_size": 15.0, "mean_absolute_difference_in_changes_between_members_as_percent_of_their_mean_size": 111.5}, "RPBE against r²SCAN+rVV10": {"on_each_member's_sign": {"agree": 4, "disagree": 0}, "on_each_pair's_order": {"agree": 0, "disagree": 4, "too_close_to_tell": 2}, "mean_difference": -2.28, "mean_absolute_difference_as_percent_of_the_mean_size": 85.3, "mean_absolute_difference_in_changes_between_members_as_percent_of_their_mean_size": 298.1}}}, {"quantity": "the energy of the whole removal from this site, in eV", "methods_and_checks": ["A model of a step in thermal atomic layer etching. Materials and reagents are varied systematically, so this pair needn't be a known or workable etch. Each value is the energy of its equation's right side less the left, so a large positive one is a very unfavourable step. What isn't in square brackets is a gas. Each gas is the one written molecule, though some would condense or form dimers, as those of Al and Ga do strongly. Plane-wave PAW DFT, with no zero-point terms. Learned potentials proposed the structures, r²SCAN+rVV10 converged them, and any other method is a single point on those. RPBE has no dispersion term, so can put a state that dispersion binds, as it does a large adsorbed molecule, far too high. This sort of step hasn't been checked against measurements on surfaces. With two or more ligands on the atom, one search alone can miss a far lower form. "], "members": [{"member": "CO", "note": "[surface] + CO → [vacancy] + CuI(CO). In r²SCAN+rVV10 the vacancy can heal by 1.1 eV. Its own record lists a doubt.", "r²SCAN+rVV10": 1.62, "HSE06-D3(BJ)": 2.78, "rev-vdW-DF2": 1.27, "RPBE": 0.05, "ωB97M-V": 2.51}, {"member": "PMe₃", "note": "[surface] + PMe₃ → [vacancy] + CuI(PMe₃). In r²SCAN+rVV10 the vacancy can heal by 1.1 eV. Its own record lists a doubt.", "r²SCAN+rVV10": 1.24, "HSE06-D3(BJ)": 2.22, "rev-vdW-DF2": 0.97, "RPBE": -0.18, "ωB97M-V": 1.86}, {"member": "TMEDA", "note": "[surface] + TMEDA → [vacancy] + CuI(TMEDA). In r²SCAN+rVV10 the vacancy can heal by 1.1 eV. Its own record lists a doubt.", "r²SCAN+rVV10": 1.42, "HSE06-D3(BJ)": 2.39, "rev-vdW-DF2": 1.18, "RPBE": 0.34, "ωB97M-V": 1.89}, {"member": "py", "note": "[surface] + pyridine → [vacancy] + CuI(py). In r²SCAN+rVV10 the vacancy can heal by 1.1 eV. Its own record lists a doubt.", "r²SCAN+rVV10": 1.6, "HSE06-D3(BJ)": 2.58, "rev-vdW-DF2": 1.24, "RPBE": 0.15, "ωB97M-V": 2.15}], "agreement": {"margin": 0.03, "all methods but RPBE": {"on_each_member's_sign": {"agree": 4, "disagree": 0}, "on_each_pair's_order": {"agree": 4, "disagree": 0, "too_close_to_tell": 2}}, "all methods": {"on_each_member's_sign": {"agree": 3, "disagree": 1}, "on_each_pair's_order": {"agree": 2, "disagree": 3, "too_close_to_tell": 1}}, "HSE06-D3(BJ) against r²SCAN+rVV10": {"on_each_member's_sign": {"agree": 4, "disagree": 0}, "on_each_pair's_order": {"agree": 5, "disagree": 0, "too_close_to_tell": 1}, "mean_difference": 1.02, "mean_absolute_difference_as_percent_of_the_mean_size": 69.6, "mean_absolute_difference_in_changes_between_members_as_percent_of_their_mean_size": 43.2}, "rev-vdW-DF2 against r²SCAN+rVV10": {"on_each_member's_sign": {"agree": 4, "disagree": 0}, "on_each_pair's_order": {"agree": 5, "disagree": 0, "too_close_to_tell": 1}, "mean_difference": -0.305, "mean_absolute_difference_as_percent_of_the_mean_size": 20.7, "mean_absolute_difference_in_changes_between_members_as_percent_of_their_mean_size": 33.3}, "ωB97M-V against r²SCAN+rVV10": {"on_each_member's_sign": {"agree": 4, "disagree": 0}, "on_each_pair's_order": {"agree": 4, "disagree": 0, "too_close_to_tell": 2}, "mean_difference": 0.632, "mean_absolute_difference_as_percent_of_the_mean_size": 43.0, "mean_absolute_difference_in_changes_between_members_as_percent_of_their_mean_size": 100.8}, "RPBE against r²SCAN+rVV10": {"on_each_member's_sign": {"agree": 3, "disagree": 1}, "on_each_pair's_order": {"agree": 3, "disagree": 2, "too_close_to_tell": 1}, "mean_difference": -1.38, "mean_absolute_difference_as_percent_of_the_mean_size": 93.9, "mean_absolute_difference_in_changes_between_members_as_percent_of_their_mean_size": 113.6}}}, {"quantity": "the energy of the whole removal from the bulk crystal, in eV", "methods_and_checks": ["A model of a step in thermal atomic layer etching. Materials and reagents are varied systematically, so this pair needn't be a known or workable etch. Each value is the energy of its equation's right side less the left, so a large positive one is a very unfavourable step. What isn't in square brackets is a gas. Each gas is the one written molecule, though some would condense or form dimers, as those of Al and Ga do strongly. Plane-wave PAW DFT, with no zero-point terms. Learned potentials proposed the structures, r²SCAN+rVV10 converged them, and any other method is a single point on those. RPBE has no dispersion term, so can put a state that dispersion binds, as it does a large adsorbed molecule, far too high. This sort of step hasn't been checked against measurements on surfaces. With two or more ligands on the atom, one search alone can miss a far lower form. "], "members": [{"member": "CO", "note": "[Cu's share of the crystal] + CO → CuI(CO). Its own record lists a doubt.", "r²SCAN+rVV10": 0.58, "HSE06-D3(BJ)": 1.17, "rev-vdW-DF2": 0.39, "RPBE": -0.3, "ωB97M-V": 1.03}, {"member": "PMe₃", "note": "[Cu's share of the crystal] + PMe₃ → CuI(PMe₃). Its own record lists a doubt.", "r²SCAN+rVV10": 0.21, "HSE06-D3(BJ)": 0.62, "rev-vdW-DF2": 0.09, "RPBE": -0.54, "ωB97M-V": 0.38}, {"member": "TMEDA", "note": "[Cu's share of the crystal] + TMEDA → CuI(TMEDA). Its own record lists a doubt.", "r²SCAN+rVV10": 0.38, "HSE06-D3(BJ)": 0.79, "rev-vdW-DF2": 0.3, "RPBE": -0.01, "ωB97M-V": 0.41}, {"member": "py", "note": "[Cu's share of the crystal] + pyridine → CuI(py). Its own record lists a doubt.", "r²SCAN+rVV10": 0.57, "HSE06-D3(BJ)": 0.97, "rev-vdW-DF2": 0.36, "RPBE": -0.2, "ωB97M-V": 0.67}], "agreement": {"margin": 0.03, "all methods but RPBE": {"on_each_member's_sign": {"agree": 4, "disagree": 0}, "on_each_pair's_order": {"agree": 4, "disagree": 0, "too_close_to_tell": 2}}, "all methods": {"on_each_member's_sign": {"agree": 0, "disagree": 3, "too_close_to_tell": 1}, "on_each_pair's_order": {"agree": 2, "disagree": 3, "too_close_to_tell": 1}}, "HSE06-D3(BJ) against r²SCAN+rVV10": {"on_each_member's_sign": {"agree": 4, "disagree": 0}, "on_each_pair's_order": {"agree": 5, "disagree": 0, "too_close_to_tell": 1}, "mean_difference": 0.453, "mean_absolute_difference_as_percent_of_the_mean_size": 104.0, "mean_absolute_difference_in_changes_between_members_as_percent_of_their_mean_size": 43.8}, "rev-vdW-DF2 against r²SCAN+rVV10": {"on_each_member's_sign": {"agree": 4, "disagree": 0}, "on_each_pair's_order": {"agree": 5, "disagree": 0, "too_close_to_tell": 1}, "mean_difference": -0.15, "mean_absolute_difference_as_percent_of_the_mean_size": 34.5, "mean_absolute_difference_in_changes_between_members_as_percent_of_their_mean_size": 35.4}, "ωB97M-V against r²SCAN+rVV10": {"on_each_member's_sign": {"agree": 4, "disagree": 0}, "on_each_pair's_order": {"agree": 4, "disagree": 0, "too_close_to_tell": 2}, "mean_difference": 0.188, "mean_absolute_difference_as_percent_of_the_mean_size": 43.1, "mean_absolute_difference_in_changes_between_members_as_percent_of_their_mean_size": 102.3}, "RPBE against r²SCAN+rVV10": {"on_each_member's_sign": {"agree": 0, "disagree": 3, "too_close_to_tell": 1}, "on_each_pair's_order": {"agree": 3, "disagree": 2, "too_close_to_tell": 1}, "mean_difference": -0.698, "mean_absolute_difference_as_percent_of_the_mean_size": 160.3, "mean_absolute_difference_in_changes_between_members_as_percent_of_their_mean_size": 114.6}}}]}